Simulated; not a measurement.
{"material": "Pnma SrCO₃(101) on Fm-3m ZrO₂(110)", "family": "junctions of semiconductors and insulators", "design": {"substrate": "ZrO2 Fm-3m", "film": "SrCO3", "fit": 1}, "method": "One abrupt interface between two stoichiometric slabs in vacuum, at 0 K, with the film strained to the substrate. Indices are on the axes of each space group's standard setting. Each crystal was relaxed beforehand in r²SCAN+rVV10 in VASP. The learned potential PET-MAD ranked its faces and endings, and with D3 chose the arrangement, and but for magnetic metals and some other magnets set the film's thinning and inner displacements and each slab's far face, which DFT holds as they are. r²SCAN+rVV10 in our DFT code (PAW, 480 eV, dipole correction) relaxed up to 6 Å on each side of the interface, and the same atoms of each slab alone, for up to three pairs of endings. The values are those of the pair with the highest work of separation less the cost of its two cuts, which is the potential's less what the bare slabs gain in DFT. Band edges are those of the unstrained bulk crystals in HSE06, plus any spin–orbit shift from r²SCAN in VASP, lined up by the atoms' potentials in each slab's middle, and followed to the interface along any field there.", "check_against_measurements": {"summary": "The valence offsets were compared with published measurements on 103 pairs, whatever face was measured, and the conduction offsets on 40, many of them derived from measured gaps. They were 0.91 and 0.93 eV off (root mean square). Half of the valence offsets were within 0.38 eV, but 19 missed by over 1 eV, and the worst by 3.9 eV. Sorted afterwards, those with a face that is said to be made neutral by a partly filled plane, or with a warning of a field, did no better than predicting no change, and those with a gap of over 6 eV were about 1.2 eV off. The work and the dipole are unchecked. About a fifth of the library was added after this comparison: most of its magnets, ordered alloys and semimetals, every crystal of over 24 atoms, and those with Pr, Nd or a noble gas.", "properties": {"valence offset": {"bar": "missed, with a mean error in a change of 0.92 eV, against a bar of 0.35 and 1.76 for predicting no change", "least_change_taken_as_resolved": "0.95 eV"}, "conduction offset": {"bar": "missed, with a mean error in a change of 0.70 eV, against a bar of 0.35 and 1.42 for predicting no change", "least_change_taken_as_resolved": "0.95 eV"}}}, "known_limit": "Our DFT code often warns that a k-mesh, which is shifted off Γ, lacks the crystal's symmetry. For 107 bulk crystals with that warning, the HSE06 gaps were within 0.1 eV of VASP's. Its effect on the slabs is untested.", "warnings": ["Nothing tests how far the two crystals would react in time, or whether this interface could be grown. Other faces, endings or oxygen contents can give very different values."], "caution": "Some of these results are doubtful; see the notes after them.", "substrate": {"formula": "ZrO2", "space_group": "Fm-3m", "lattice_lengths_A": [5.081, 5.081, 5.081], "face": "(110)", "cells_in_the_ending": 1, "outer_planes_before_relaxing": "ZrO₂, ZrO₂ at 1.8 Å", "on_the_relaxed_bare_face": "each element's outermost atom lies at a depth of 0.0 Å for O and 0.3 Å for Zr", "hse06_gap_eV": 5.0, "r2scan_rvv10_gap_without_spin_orbit_coupling_eV": 3.89, "spin_orbit_coupling_included": true, "bare_ionisation_energy_eV": 6.54, "bare_electron_affinity_eV": 1.54}, "film": {"formula": "SrCO3", "space_group": "Pnma", "lattice_lengths_A": [5.914, 5.107, 8.407], "face": "(101)", "cells_in_the_ending": 1, "outer_planes_before_relaxing": "O₂, SrC at 0.3 Å, SrO₃ at 1.0 Å, C at 1.2 Å", "on_the_relaxed_bare_face": "each element's outermost atom lies at a depth of 0.0 Å for O, 0.3 Å for C and 0.4 Å for Sr", "note": "The lattice lengths are the unstrained crystal's, and the bare levels the strained film's.", "hse06_gap_eV": 6.4, "r2scan_rvv10_gap_without_spin_orbit_coupling_eV": 5.05, "spin_orbit_coupling_included": true, "bare_ionisation_energy_eV": 6.6, "bare_electron_affinity_eV": 0.2}, "fit": "1 cell of SrCO₃(101) on 3 of ZrO₂(110), with [010] along [001], in 54.8 Å² and 179 atoms; the film is strained by +4.9% and −0.5% in the plane and −0.5% along its normal", "values": {"valence_offset_eV": -1.0, "conduction_offset_eV": 0.4, "work_of_separation_J_per_m2": 1.11, "shortest_distance_across_A": 2.23, "interface_dipole_eV": -0.94, "alignment": "straddling (type I), with the lower conduction edge in ZrO₂ and the higher valence edge in ZrO₂"}, "standard_errors": {}, "definitions": {"valence_offset_eV": "The film's valence edge less the substrate's.", "conduction_offset_eV": "The film's conduction edge less the substrate's.", "work_of_separation_J_per_m2": "The energy to part the interface into two relaxed slabs, with the film still strained.", "shortest_distance_across_A": "The shortest distance between an atom of the substrate and one of the film.", "interface_dipole_eV": "How far joining raises the film's levels against the substrate's, from where a common vacuum level puts them."}, "search": ["the learned potential PET-MAD, with D3's dispersion, relaxed 32 placings, and has a work of separation of 1.18 J/m² for this one", "ZrO₂ ends, before relaxing and in one cell of its face, in ZrO₂, ZrO₂ at 1.8 Å", "SrCO₃ ends, before relaxing and in one cell of its face, in O₂, SrC at 0.3 Å, SrO₃ at 1.0 Å, C at 1.2 Å"], "other_endings": [], "bonding": "shortest distance across 2.23 Å (O–Zr, the film's atom first); contacts within 1.17 times their covalent radii and 0.7 Å of both atoms' shortest: O–Zr 5.5 per nm² at 2.23–2.44 Å, Sr–O 5.5 per nm² at 2.39–2.77 Å, C–Zr 1.8 per nm² at 2.80 Å", "structure": {"cell_A": [[0.0, 5.081, 0.0], [-10.778, 0.0, 0.0], [0.0, 0.0, 51.2]], "symbols": "Zr O O Zr O O Zr O O Zr O O Zr O O Zr O O Zr O O Zr O O Zr O O Zr O O Zr O O Zr O O Zr O O Zr O O Zr O O Zr O O Zr O O Zr O O Zr O O Zr O O Zr O O Zr O O Zr O O Zr O O Zr O O Zr O O Zr O O Zr O O Zr O O Zr O O Zr O O Zr O O Zr O O O O Sr C O O O Sr C O O C Sr O O O C Sr O O O O Sr C O O O Sr C O O C Sr O O O C Sr O O O O Sr C O O O Sr C O O C Sr O O O C Sr O O O O Sr C O O O Sr C O O C Sr O O O C Sr O O", "substrate_atoms": 99, "positions_from_the_learned_potential_A": [[-7.18, 5.08, 6.85], [-5.39, 1.23, 6.59], [-5.39, 3.86, 6.59], [-5.39, 2.54, 8.24], [-7.18, 3.8, 8.42], [-7.18, 1.27, 8.42], [-7.19, 0.0, 10.29], [-5.39, 1.27, 10.22], [-5.39, 3.82, 10.22], [-5.39, 2.54, 12.01], [-7.19, 3.81, 12.01], [-7.19, 1.27, 12.01], [-7.19, 0.0, 13.8], [-5.39, 1.27, 13.8], [-5.39, 3.81, 13.8], [-5.39, 2.54, 15.6], [-7.19, 3.81, 15.6], [-7.19, 1.27, 15.6], [-7.19, 0.0, 17.39], [-5.39, 1.27, 17.39], [-5.39, 3.81, 17.39], [-5.39, 2.54, 19.19], [-7.19, 3.81, 19.19], [-7.19, 1.27, 19.19], [-7.22, 0.03, 20.94], [-5.41, 1.47, 20.99], [-5.39, 4.02, 20.97], [-5.4, 2.51, 22.84], [-7.19, 3.63, 22.79], [-7.27, 1.09, 22.78], [-7.09, 5.01, 24.44], [-5.37, 1.22, 24.37], [-5.4, 3.81, 24.6], [-3.59, 5.08, 6.85], [-1.8, 1.23, 6.59], [-1.8, 3.86, 6.59], [-1.79, 2.54, 8.24], [-3.59, 3.8, 8.42], [-3.59, 1.27, 8.42], [-3.59, 0.0, 10.29], [-1.8, 1.27, 10.22], [-1.8, 3.82, 10.22], [-1.8, 2.54, 12.01], [-3.59, 3.81, 12.01], [-3.59, 1.27, 12.01], [-3.59, 0.0, 13.8], [-1.8, 1.27, 13.8], [-1.8, 3.81, 13.8], [-1.8, 2.54, 15.6], [-3.59, 3.81, 15.6], [-3.59, 1.27, 15.6], [-3.59, 0.0, 17.39], [-1.8, 1.27, 17.39], [-1.8, 3.81, 17.39], [-1.8, 2.54, 19.19], [-3.59, 3.81, 19.19], [-3.59, 1.27, 19.19], [-3.57, 0.02, 20.93], [-1.74, 1.52, 21.01], [-1.79, 4.06, 20.97], [-1.81, 2.45, 22.98], [-3.59, 3.62, 22.78], [-3.54, 1.09, 22.72], [-3.67, 4.99, 24.39], [-1.89, 1.22, 24.62], [-1.84, 3.83, 24.71], [-10.78, 5.08, 6.85], [-8.98, 1.23, 6.59], [-8.98, 3.86, 6.59], [-8.98, 2.54, 8.24], [-10.78, 3.8, 8.42], [-10.78, 1.27, 8.42], [-0.0, 0.0, 10.29], [-8.98, 1.27, 10.22], [-8.98, 3.82, 10.22], [-8.98, 2.54, 12.01], [0.0, 3.81, 12.01], [0.0, 1.27, 12.01], [0.0, 0.0, 13.8], [-8.98, 1.27, 13.8], [-8.98, 3.81, 13.8], [-8.98, 2.54, 15.6], [0.0, 3.81, 15.6], [0.0, 1.27, 15.6], [0.0, 0.0, 17.39], [-8.98, 1.27, 17.39], [-8.98, 3.81, 17.39], [-8.98, 2.54, 19.19], [0.0, 3.81, 19.19], [0.0, 1.27, 19.19], [-10.77, 0.05, 20.93], [-9.01, 1.52, 21.02], [-8.99, 4.06, 20.96], [-8.96, 2.44, 23.04], [-10.77, 3.57, 22.87], [-10.75, 1.05, 22.86], [-10.73, 4.93, 24.46], [-8.93, 1.27, 24.76], [-8.92, 3.87, 24.67], [-3.48, 2.83, 44.61], [-3.5, 0.58, 44.59], [-1.25, 4.25, 44.2], [-2.95, 1.7, 44.33], [-9.72, 3.14, 43.78], [-9.64, 0.27, 43.92], [-1.78, 1.7, 43.75], [-5.32, 4.22, 43.54], [-9.08, 4.23, 43.64], [-5.91, 1.68, 42.8], [-7.86, 4.22, 43.16], [-4.88, 1.67, 42.03], [-8.49, 1.68, 42.12], [-1.27, 4.23, 41.79], [-4.33, 2.78, 41.67], [-4.36, 0.56, 41.65], [-0.13, 4.22, 41.17], [-1.86, 1.7, 41.15], [-10.41, 3.1, 40.78], [-10.33, 0.25, 40.89], [-7.15, 2.77, 40.01], [-7.16, 0.54, 39.92], [-4.89, 4.19, 39.62], [-6.65, 1.67, 39.58], [-2.48, 3.1, 39.02], [-2.29, 0.24, 39.2], [-5.58, 1.7, 38.85], [-9.09, 4.22, 38.82], [-1.87, 4.21, 38.73], [-9.52, 1.69, 38.07], [-0.87, 4.21, 37.91], [-8.53, 1.7, 37.25], [-1.3, 1.67, 37.15], [-4.82, 4.21, 37.12], [-7.91, 2.79, 36.95], [-8.12, 0.59, 36.77], [-3.75, 4.23, 36.39], [-5.5, 1.71, 36.36], [-3.31, 3.13, 35.9], [-3.16, 0.26, 36.1], [-10.64, 2.77, 35.27], [-0.02, 0.56, 35.05], [-8.46, 4.19, 34.81], [-10.22, 1.67, 34.76], [-6.05, 3.1, 34.21], [-5.86, 0.24, 34.39], [-9.15, 1.7, 34.03], [-1.88, 4.22, 34.01], [-5.43, 4.21, 33.92], [-2.32, 1.69, 33.26], [-4.44, 4.21, 33.1], [-1.32, 1.7, 32.44], [-4.87, 1.67, 32.34], [-8.39, 4.21, 32.31], [-0.7, 2.79, 32.14], [-0.91, 0.59, 31.96], [-7.33, 4.2, 31.57], [-9.09, 1.65, 31.52], [-6.83, 3.07, 31.17], [-6.8, 0.22, 31.17], [-3.68, 2.81, 30.32], [-3.73, 0.59, 30.15], [-1.32, 4.2, 30.09], [-3.14, 1.71, 29.93], [-9.69, 3.16, 29.61], [-9.53, 0.28, 29.34], [-1.99, 1.74, 29.37], [-5.56, 4.12, 29.15], [-9.07, 4.18, 29.13], [-6.49, 0.65, 26.68], [-8.02, 4.01, 28.39], [-5.3, 1.11, 26.92], [-8.84, 1.79, 27.26], [-1.79, 4.47, 27.67], [-5.13, 2.17, 27.61], [-4.24, 0.42, 26.59], [-0.64, 4.37, 27.12], [-2.26, 2.03, 26.86], [-0.05, 3.26, 27.0], [-0.1, 0.38, 26.62]], "relaxed_positions_A": [[-7.18, 5.08, 6.85], [-5.39, 1.23, 6.59], [-5.39, 3.86, 6.59], [-5.39, 2.54, 8.24], [-7.18, 3.8, 8.42], [-7.18, 1.27, 8.42], [-7.19, 0.0, 10.29], [-5.39, 1.27, 10.22], [-5.39, 3.82, 10.22], [-5.39, 2.54, 12.01], [-7.19, 3.81, 12.01], [-7.19, 1.27, 12.01], [-7.19, 0.0, 13.8], [-5.39, 1.27, 13.8], [-5.39, 3.81, 13.8], [-5.39, 2.54, 15.6], [-7.19, 3.81, 15.6], [-7.19, 1.27, 15.6], [-7.19, 0.0, 17.39], [-5.39, 1.27, 17.39], [-5.39, 3.81, 17.39], [-5.39, 2.54, 19.19], [-7.19, 3.81, 19.19], [-7.19, 1.27, 19.19], [-7.21, 0.02, 20.93], [-5.41, 1.46, 21.0], [-5.39, 4.02, 20.98], [-5.4, 2.49, 22.85], [-7.2, 3.63, 22.79], [-7.26, 1.08, 22.79], [-7.09, 4.99, 24.44], [-5.37, 1.21, 24.4], [-5.4, 3.79, 24.61], [-3.59, 5.08, 6.85], [-1.8, 1.23, 6.59], [-1.8, 3.86, 6.59], [-1.79, 2.54, 8.24], [-3.59, 3.8, 8.42], [-3.59, 1.27, 8.42], [-3.59, 0.0, 10.29], [-1.8, 1.27, 10.22], [-1.8, 3.82, 10.22], [-1.8, 2.54, 12.01], [-3.59, 3.81, 12.01], [-3.59, 1.27, 12.01], [-3.59, 0.0, 13.8], [-1.8, 1.27, 13.8], [-1.8, 3.81, 13.8], [-1.8, 2.54, 15.6], [-3.59, 3.81, 15.6], [-3.59, 1.27, 15.6], [-3.59, 0.0, 17.39], [-1.8, 1.27, 17.39], [-1.8, 3.81, 17.39], [-1.8, 2.54, 19.19], [-3.59, 3.81, 19.19], [-3.59, 1.27, 19.19], [-3.58, 0.02, 20.93], [-1.75, 1.51, 21.02], [-1.78, 4.05, 20.98], [-1.81, 2.44, 22.98], [-3.58, 3.61, 22.79], [-3.55, 1.08, 22.74], [-3.67, 4.97, 24.39], [-1.88, 1.2, 24.62], [-1.85, 3.8, 24.74], [-10.78, 5.08, 6.85], [-8.98, 1.23, 6.59], [-8.98, 3.86, 6.59], [-8.98, 2.54, 8.24], [-10.78, 3.8, 8.42], [-10.78, 1.27, 8.42], [-0.0, 0.0, 10.29], [-8.98, 1.27, 10.22], [-8.98, 3.82, 10.22], [-8.98, 2.54, 12.01], [0.0, 3.81, 12.01], [0.0, 1.27, 12.01], [0.0, 0.0, 13.8], [-8.98, 1.27, 13.8], [-8.98, 3.81, 13.8], [-8.98, 2.54, 15.6], [0.0, 3.81, 15.6], [0.0, 1.27, 15.6], [0.0, 0.0, 17.39], [-8.98, 1.27, 17.39], [-8.98, 3.81, 17.39], [-8.98, 2.54, 19.19], [0.0, 3.81, 19.19], [0.0, 1.27, 19.19], [-10.77, 0.05, 20.93], [-9.01, 1.52, 21.02], [-9.0, 4.06, 20.97], [-8.96, 2.44, 23.03], [-10.78, 3.57, 22.89], [-10.74, 1.05, 22.87], [-10.73, 4.93, 24.47], [-8.94, 1.24, 24.76], [-8.92, 3.84, 24.7], [-3.48, 2.85, 44.6], [-3.5, 0.59, 44.58], [-1.25, 4.26, 44.18], [-2.95, 1.72, 44.31], [-9.72, 3.15, 43.76], [-9.64, 0.28, 43.9], [-1.78, 1.72, 43.73], [-5.32, 4.24, 43.53], [-9.08, 4.25, 43.63], [-5.91, 1.7, 42.79], [-7.86, 4.23, 43.14], [-4.88, 1.69, 42.01], [-8.49, 1.7, 42.1], [-1.27, 4.25, 41.77], [-4.33, 2.8, 41.66], [-4.36, 0.58, 41.64], [-0.13, 4.24, 41.15], [-1.86, 1.72, 41.14], [-10.41, 3.12, 40.77], [-10.33, 0.26, 40.88], [-7.15, 2.78, 40.0], [-7.16, 0.55, 39.9], [-4.89, 4.21, 39.6], [-6.65, 1.68, 39.56], [-2.48, 3.12, 39.01], [-2.29, 0.25, 39.19], [-5.58, 1.71, 38.83], [-9.09, 4.24, 38.81], [-1.87, 4.22, 38.71], [-9.53, 1.71, 38.06], [-0.87, 4.23, 37.89], [-8.53, 1.71, 37.23], [-1.3, 1.69, 37.14], [-4.82, 4.22, 37.11], [-7.91, 2.8, 36.94], [-8.12, 0.6, 36.75], [-3.75, 4.25, 36.38], [-5.5, 1.72, 36.34], [-3.31, 3.14, 35.88], [-3.16, 0.27, 36.09], [-10.64, 2.79, 35.26], [-0.02, 0.57, 35.04], [-8.46, 4.21, 34.79], [-10.22, 1.68, 34.75], [-6.05, 3.12, 34.2], [-5.86, 0.25, 34.38], [-9.15, 1.71, 34.02], [-1.88, 4.24, 33.99], [-5.43, 4.22, 33.9], [-2.32, 1.71, 33.25], [-4.44, 4.23, 33.08], [-1.32, 1.71, 32.42], [-4.87, 1.69, 32.32], [-8.39, 4.22, 32.3], [-0.7, 2.8, 32.12], [-0.91, 0.6, 31.94], [-7.33, 4.21, 31.56], [-9.08, 1.67, 31.48], [-6.83, 3.08, 31.17], [-6.79, 0.23, 31.17], [-3.69, 2.83, 30.31], [-3.72, 0.6, 30.17], [-1.33, 4.22, 30.06], [-3.14, 1.72, 29.92], [-9.71, 3.2, 29.62], [-9.5, 0.32, 29.32], [-1.98, 1.75, 29.37], [-5.55, 4.14, 29.09], [-9.06, 4.2, 29.13], [-6.49, 0.64, 26.69], [-8.01, 3.99, 28.41], [-5.3, 1.1, 26.92], [-8.83, 1.83, 27.2], [-1.81, 4.49, 27.66], [-5.13, 2.17, 27.6], [-4.24, 0.41, 26.6], [-0.65, 4.4, 27.13], [-2.25, 2.04, 26.83], [-0.06, 3.28, 27.02], [-0.1, 0.39, 26.63]], "largest_force_eV_per_A": 0.07}, "notes_on_the_results": {"warnings": ["In the slab of SrCO₃, the elements' potentials have shifted from the bulk's by amounts that differ by 0.32 eV, and their mean places its edges.", "The joined cell has rearranged, moving an atom of O in SrCO₃ by 2.1 Å, and another search could end elsewhere."]}, "run_times": ["structure search with the learned potential PET-MAD and D3 (179 atoms): 647 s on 16 vCPUs (Intel Xeon).", "r²SCAN+rVV10 potentials and edges of a bulk crystal in our DFT code, 2 runs (3 to 20 atoms): 3 to 7 s each on 16 vCPUs (AMD EPYC).", "HSE06 band edges of a bulk crystal in our DFT code, 2 runs (3 to 20 atoms): 7 to 9 s each on 16 vCPUs (AMD EPYC, Intel Xeon).", "r²SCAN+rVV10 relaxation of a slab in our DFT code, 3 runs (80 to 179 atoms): 76 to 1,014 s each on 16 vCPUs (AMD EPYC, Intel Xeon).", "r²SCAN+rVV10 single point of a slab in our DFT code, 3 runs (80 to 179 atoms): 40 to 143 s each on 16 vCPUs (AMD EPYC)."]}